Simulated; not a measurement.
{"series": "Thermal ALD on Ni(111) with NH3 and then H2", "what_changes": "the metal's precursor", "about": "These values are gathered from the members' own records, and the series may have further members that aren't given here. A pair of members is compared in the methods that have both. The methods disagree on it if two put it in opposite orders, each by more than any stated margin, and it's otherwise too close to tell if one is within that margin. Signs are counted likewise. A percentage is null where the mean size is within the margin. Agreement between methods doesn't show that they're right.", "quantities": [{"quantity": "the lowest temperature at which the film grows, limited or not, in K", "methods_and_checks": ["Our own mean-field simulations of thermal ALD on one face of the film, every 25 °C from 50 to 650 °C, with rate constants from plane-wave DFT: rev-vdW-DF2's structures and vibrations, and each functional's single points. Doses are 10 Pa of the precursor for 2 s and 100 Pa of each co-reactant for 10 s. optB88-vdW is close kin to rev-vdW-DF2, and RPBE has no dispersion, which can give a molecule a false barrier to landing. The model has only the film's own surface and buries free carbon only where a quantity says so, so it can miss the decomposition that ends a real window. It assumes that by-products never return, so that an uphill cycle can run, that a dose of Si or B limits itself, and that just one layer of a compound film can react in a cycle, and mixes freely. It also assumes that H and a co-reactant's own species don't crowd the precursor's, though in DFT's layers they do. Many windows rest on that, so a note gives rev-vdW-DF2's value with shared crowding where it differs. Each cycle has its own list of steps, whose choice can change a carbon-bearing precursor's growth hundreds of times, and decide whether there is any. A full layer can jam, since a step's products need their whole size in it, which can give a false lack of growth. Growth can be very sensitive to those sizes: making one residue 7% smaller cut one cycle's a hundredfold, and giving fragments that differ only in H their own sizes, in place of one, moved some onsets by over 200 K, in several functionals alike. Growth counts as the film's where it's near its composition, the precursor doesn't go on depositing with its residues, and no one foreign solid stays favoured, with over one atom a nm² of its foreign elements on the face, through all the doses (in unlimited growth, the precursor's) of the last cycle, or of most of the last ones where they swing. One usually is after some dose, so a real film may be impure. Growth doesn't count as self-limited where a longer dose of the precursor, or of a co-reactant with Al or Zn, was found to raise the deposit steeply, to several layers. All four functionals put every checked deposition from a halide, a carbonyl or RuO4 too far uphill, by about half of its enthalpy's mean size, so a lack of growth, or etching, may be false even where they agree. This model missed our pass mark against published processes (70% of each outcome right, and temperatures within 50 K, better than guessing their median and 75% in order). So did an earlier version, whose cases guided its changes. It ran at its own doses, on flat faces, and is fitted to no case, but wasn't built blind to any. Growth counted, self-limited or not, at any temperature that the paper tried, unless one foreign solid stayed favoured. The figures are rev-vdW-DF2's. Its new cases are too few for a pass. Of 6 processes that grew the metal, it grew it in 3, but all of those are just old cases with one more dose. In 6 that grew an oxide or a nitride, it grew no metal, but nothing else either. For 7 precursors, its temperatures of decomposition were a mean 219 K from the published ones (42% of the absolute temperature; +162 K with its sign), or 120 K (23%; +40 K) if their carbon can become graphite, against 85 K for guessing their median. Many of the published ones are only upper bounds, and one is disputed. On the old cases, which are no test of the changes, it grew the metal in 19 of the 24 that did (RPBE in 4, and rev-vdW-DF2 in 2 if every adsorbate crowds every other), and wrongly in 3 of the 11 that didn't. It was off by 78 K (16%; +58 K) in 18 lowest reported temperatures of growth, against 47 K for guessing, and by 267 K (50%; +255 K) in 8 of decomposition, or 126 K (24%; +37 K) with graphite, against 86 K. Temperatures outside 50 to 650 °C count as those ends, and without graphite 9 of the 15 precursors didn't decompose below 650 °C. Most of the processes that grew the metal burn the ligands of Ru, Rh or Ir, and none confirms the model's growth from a chloride, or of a silicide or an aluminide. The model also missed our pass mark on published processes for Co, Cu, Ni, Pt, W and four nitrides, with no silicide or aluminide among them. They were listed beforehand, but the model was then changed after runs on closely related cycles, and a few weren't calculated. In rev-vdW-DF2 it grew the metal in 13 of 15 that did (7 if every adsorbate crowds every other, and 4 in RPBE), though two of those were only a Cu precursor's own decomposition. The count stayed at 13 until more of nitrogen's steps were added, which made it 14, but that came after these results had been seen, so the gain is no test. It grew the metal in just 2 of 12 more that had been set aside as poorer tests. It grew a conducting nitride in 2 of 10 that did, and only from 450 °C. Of 28 that gave an oxide, another nitride or nothing, it wrongly grew the conductor in 11 (4 with that crowding), and nothing in 14. With O₂ or O₃ as the only co-reactant, all 12 processes of Co, Cu, Ni and W really gave oxides, but it gave the metal in 7. It was off by a mean 122 K (23% of the absolute temperature; +89 K with its sign) in 11 lowest reported temperatures of growth, most of all on the nitrides, against 79 K for guessing their median. In 11 temperatures of decomposition, many only bounds and none on Cu or Ni, it was off by 264 K (51%; +264 K), or 135 K (26%; +84 K) with graphite, against 66 K. Those figures count as 650 °C the 2 that didn't grow below that, and the 7 that didn't decompose (1 with graphite)."], "members": [{"member": "Ni(CH2CHCH2)2", "note": "With shared crowding, 448 K. The cycles already deposit from 398 K in rev-vdW-DF2 (solid C) and 398 K in r²SCAN+rVV10 (solid C), and only the favouring of that solid keeps this from counting. How much of it would form wasn't calculated. At 200 °C rev-vdW-DF2 favours solid C after Ni(CH2CHCH2)2, by 1.19 eV an atom; and C after NH3, by 1.11 eV an atom. The model keeps such atoms on top, for another dose to remove, so a real film may be less pure, or that solid. The precursor's carbon has no sink in the model's main runs, so any that stays shuts the face, and limits the growth by assumption. A lack of deposition by the precursor alone, or a window's upper end, is therefore no sign that it's stable. In the other limit, if its carbon can also become graphite with no barrier, which may be too easy, the precursor alone first goes on depositing at 150 °C in rev-vdW-DF2. Only bare C atoms and chains become graphite, so any other fragments can jam the face, and delay that by over 100 K. Near or below the simulated amounts of N*, DFT's layers rebuild the face or react, so their saturation is unsure, and a real face may go on reacting.", "rev-vdW-DF2": 423.0, "r²SCAN+rVV10": 448.0, "optB88-vdW": 423.0, "RPBE": 873.0}, {"member": "Ni(CH2CHCH2)Cp", "note": "None up to 923 K in RPBE. The cycles already deposit from 473 K in rev-vdW-DF2 (solid C), 423 K in r²SCAN+rVV10 (solid C) and 423 K in optB88-vdW (solid C), and only the favouring of that solid keeps this from counting. How much of it would form wasn't calculated. The model keeps such atoms on top, for another dose to remove, so a real film may be less pure, or that solid. The precursor's carbon has no sink in the model's main runs, so any that stays shuts the face, and limits the growth by assumption. A lack of deposition by the precursor alone, or a window's upper end, is therefore no sign that it's stable. Only bare C atoms and chains become graphite, so any other fragments can jam the face, and delay that by over 100 K.", "rev-vdW-DF2": 548.0, "r²SCAN+rVV10": 523.0, "optB88-vdW": 548.0}, {"member": "Ni(CO)4", "note": "Perhaps lower in RPBE. The cycles already deposit from 348 K in r²SCAN+rVV10 (solid C), and only the favouring of that solid keeps this from counting. How much of it would form wasn't calculated. With no Hubbard U, rev-vdW-DF2 forms NiO from its elements with a static energy of -1.50 eV, 40% less in size than r²SCAN+rVV10's -2.51, so it may miss an oxide. The precursor's carbon has no sink in the model's main runs, so any that stays shuts the face, and limits the growth by assumption. A lack of deposition by the precursor alone, or a window's upper end, is therefore no sign that it's stable. In the other limit, if its carbon can also become graphite with no barrier, which may be too easy, the precursor alone first goes on depositing at 75 °C in rev-vdW-DF2. Only bare C atoms and chains become graphite, so any other fragments can jam the face, and delay that by over 100 K.", "rev-vdW-DF2": 348.0, "r²SCAN+rVV10": 448.0, "optB88-vdW": 348.0, "RPBE": 323.0}, {"member": "Ni(EtCp)2", "note": "None up to 923 K in RPBE. With shared crowding, 698 K. The cycles already deposit from 623 K in optB88-vdW (solid C), and only the favouring of that solid keeps this from counting. How much of it would form wasn't calculated. The model keeps such atoms on top, for another dose to remove, so a real film may be less pure, or that solid. The precursor's carbon has no sink in the model's main runs, so any that stays shuts the face, and limits the growth by assumption. A lack of deposition by the precursor alone, or a window's upper end, is therefore no sign that it's stable. In the other limit, if its carbon can also become graphite with no barrier, which may be too easy, the precursor alone first goes on depositing at 350 °C in rev-vdW-DF2. Only bare C atoms and chains become graphite, so any other fragments can jam the face, and delay that by over 100 K.", "rev-vdW-DF2": 623.0, "r²SCAN+rVV10": 623.0, "optB88-vdW": 648.0}, {"member": "Ni(Me-amd)2", "note": "None up to 923 K in RPBE. With shared crowding, 573 K. The model keeps such atoms on top, for another dose to remove, so a real film may be less pure, or that solid. The precursor's carbon has no sink in the model's main runs, so any that stays shuts the face, and limits the growth by assumption. A lack of deposition by the precursor alone, or a window's upper end, is therefore no sign that it's stable. Only bare C atoms and chains become graphite, so any other fragments can jam the face, and delay that by over 100 K.", "rev-vdW-DF2": 548.0, "r²SCAN+rVV10": 573.0, "optB88-vdW": 548.0}, {"member": "Ni(acac)2", "note": "None up to 923 K in RPBE. With shared crowding, 473 K. The model keeps such atoms on top, for another dose to remove, so a real film may be less pure, or that solid. With no Hubbard U, rev-vdW-DF2 forms NiO from its elements with a static energy of -1.50 eV, 40% less in size than r²SCAN+rVV10's -2.51, so it may miss an oxide. The precursor's carbon has no sink in the model's main runs, so any that stays shuts the face, and limits the growth by assumption. A lack of deposition by the precursor alone, or a window's upper end, is therefore no sign that it's stable. In the other limit, if its carbon can also become graphite with no barrier, which may be too easy, the precursor alone first goes on depositing at 225 °C in rev-vdW-DF2. Only bare C atoms and chains become graphite, so any other fragments can jam the face, and delay that by over 100 K.", "rev-vdW-DF2": 498.0, "r²SCAN+rVV10": 473.0, "optB88-vdW": 473.0}, {"member": "Ni(dmap)2", "note": "None up to 923 K in RPBE. The cycles already deposit from 398 K in rev-vdW-DF2 (solid C), 423 K in r²SCAN+rVV10 (solid C) and 373 K in optB88-vdW (solid C), and only the favouring of that solid keeps this from counting. How much of it would form wasn't calculated. The model keeps such atoms on top, for another dose to remove, so a real film may be less pure, or that solid. With no Hubbard U, rev-vdW-DF2 forms NiO from its elements with a static energy of -1.50 eV, 40% less in size than r²SCAN+rVV10's -2.51, so it may miss an oxide. The precursor's carbon has no sink in the model's main runs, so any that stays shuts the face, and limits the growth by assumption. A lack of deposition by the precursor alone, or a window's upper end, is therefore no sign that it's stable. In the other limit, if its carbon can also become graphite with no barrier, which may be too easy, the precursor alone first goes on depositing at 150 °C in rev-vdW-DF2. Only bare C atoms and chains become graphite, so any other fragments can jam the face, and delay that by over 100 K.", "rev-vdW-DF2": 498.0, "r²SCAN+rVV10": 473.0, "optB88-vdW": 473.0}, {"member": "Ni(iPr-dad)2", "note": "None up to 923 K in RPBE. With shared crowding, 548 K. The cycles already deposit from 473 K in rev-vdW-DF2 (solid C), 473 K in r²SCAN+rVV10 (solid C) and 498 K in optB88-vdW (solid C), and only the favouring of that solid keeps this from counting. How much of it would form wasn't calculated. The model keeps such atoms on top, for another dose to remove, so a real film may be less pure, or that solid. The precursor's carbon has no sink in the model's main runs, so any that stays shuts the face, and limits the growth by assumption. A lack of deposition by the precursor alone, or a window's upper end, is therefore no sign that it's stable. In the other limit, if its carbon can also become graphite with no barrier, which may be too easy, the precursor alone first goes on depositing at 200 °C in rev-vdW-DF2. Only bare C atoms and chains become graphite, so any other fragments can jam the face, and delay that by over 100 K.", "rev-vdW-DF2": 523.0, "r²SCAN+rVV10": 548.0, "optB88-vdW": 523.0}, {"member": "Ni(tmeda)Cl2", "note": "The cycles already deposit from 548 K in RPBE (solid C), and only the favouring of that solid keeps this from counting. How much of it would form wasn't calculated. The model keeps such atoms on top, for another dose to remove, so a real film may be less pure, or that solid. The precursor's carbon has no sink in the model's main runs, so any that stays shuts the face, and limits the growth by assumption. A lack of deposition by the precursor alone, or a window's upper end, is therefore no sign that it's stable. In the other limit, if its carbon can also become graphite with no barrier, which may be too easy, the precursor alone first goes on depositing at 500 °C in rev-vdW-DF2. Only bare C atoms and chains become graphite, so any other fragments can jam the face, and delay that by over 100 K. Each functional takes free Ni(tmeda)Cl2 at its own lowest spin, with 0 unpaired electrons in rev-vdW-DF2, but 2 in r²SCAN+rVV10 and 2 in RPBE. On the face they all began from rev-vdW-DF2's spin, so one that favours another may bind it too weakly, by up to several tenths of an eV.", "rev-vdW-DF2": 448.0, "r²SCAN+rVV10": 548.0, "optB88-vdW": 423.0, "RPBE": 598.0}, {"member": "NiCl2", "note": "Perhaps lower in RPBE. The model keeps such atoms on top, for another dose to remove, so a real film may be less pure, or that solid. Its outcome depends on steps whose tops weren't found. For this halide the functionals may err downhill. rev-vdW-DF2's enthalpy of NiCl2(g) → Ni(s) + Cl2(g) at 25 °C is 0.29 eV, 63% under CCSD(T)'s 0.78 (which uses the metal's measured sublimation), and optB88-vdW's is near it. So their growth, above all by the precursor alone, may be false or begin too cold. In rev-vdW-DF2 NiCl2's dose is over 10,000 times its vapour pressure at 50 to 275 °C, so it would probably just condense there. The model doesn't let it, so any growth there may be false.", "rev-vdW-DF2": 423.0, "r²SCAN+rVV10": 473.0, "optB88-vdW": 398.0, "RPBE": 323.0}, {"member": "NiCp(NO)", "note": "The cycles already deposit from 473 K in rev-vdW-DF2 (solid C) and 448 K in optB88-vdW (solid C), and only the favouring of that solid keeps this from counting. How much of it would form wasn't calculated. The model keeps such atoms on top, for another dose to remove, so a real film may be less pure, or that solid. With no Hubbard U, rev-vdW-DF2 forms NiO from its elements with a static energy of -1.50 eV, 40% less in size than r²SCAN+rVV10's -2.51, so it may miss an oxide. The precursor's carbon has no sink in the model's main runs, so any that stays shuts the face, and limits the growth by assumption. A lack of deposition by the precursor alone, or a window's upper end, is therefore no sign that it's stable. Only bare C atoms and chains become graphite, so any other fragments can jam the face, and delay that by over 100 K.", "rev-vdW-DF2": 548.0, "r²SCAN+rVV10": 398.0, "optB88-vdW": 548.0, "RPBE": 473.0}, {"member": "NiCp2", "note": "None up to 923 K in RPBE. With shared crowding, 323 K. The cycles already deposit from 323 K in rev-vdW-DF2 (solid C), 323 K in r²SCAN+rVV10 (solid C) and 423 K in optB88-vdW (solid C), and only the favouring of that solid keeps this from counting. How much of it would form wasn't calculated. The model keeps such atoms on top, for another dose to remove, so a real film may be less pure, or that solid. The precursor's carbon has no sink in the model's main runs, so any that stays shuts the face, and limits the growth by assumption. A lack of deposition by the precursor alone, or a window's upper end, is therefore no sign that it's stable. In the other limit, if its carbon can also become graphite with no barrier, which may be too easy, the precursor alone first goes on depositing at 275 °C in rev-vdW-DF2. Only bare C atoms and chains become graphite, so any other fragments can jam the face, and delay that by over 100 K. ", "rev-vdW-DF2": 548.0, "r²SCAN+rVV10": 348.0, "optB88-vdW": 548.0}], "agreement": {"all methods but RPBE": {"on_each_member's_sign": {"agree": 12, "disagree": 0}, "on_each_pair's_order": {"disagree": 14, "too_close_to_tell": 27}}, "all methods": {"on_each_member's_sign": {"agree": 12, "disagree": 0}, "on_each_pair's_order": {"disagree": 15, "too_close_to_tell": 26}}, "r²SCAN+rVV10 against rev-vdW-DF2": {"on_each_member's_sign": {"agree": 12, "disagree": 0}, "on_each_pair's_order": {"disagree": 14, "too_close_to_tell": 27}, "mean_difference": -8.33, "mean_absolute_difference_as_percent_of_the_mean_size": 12.6, "mean_absolute_difference_in_changes_between_members_as_percent_of_their_mean_size": 114.0}, "optB88-vdW against rev-vdW-DF2": {"on_each_member's_sign": {"agree": 12, "disagree": 0}, "on_each_pair's_order": {"agree": 50, "disagree": 0, "too_close_to_tell": 16}, "mean_difference": -6.25, "mean_absolute_difference_as_percent_of_the_mean_size": 2.1, "mean_absolute_difference_in_changes_between_members_as_percent_of_their_mean_size": 18.9}, "RPBE against rev-vdW-DF2": {"on_each_member's_sign": {"agree": 5, "disagree": 0}, "on_each_pair's_order": {"agree": 4, "disagree": 2, "too_close_to_tell": 4}, "mean_difference": 80.0, "mean_absolute_difference_as_percent_of_the_mean_size": 36.5, "mean_absolute_difference_in_changes_between_members_as_percent_of_their_mean_size": 311.8}}}, {"quantity": "the lowest temperature at which the precursor by itself goes on depositing its metal, or a carbide, nitride, oxide or phosphide of it, in K", "methods_and_checks": ["Our own mean-field simulations of thermal ALD on one face of the film, every 25 °C from 50 to 650 °C, with rate constants from plane-wave DFT: rev-vdW-DF2's structures and vibrations, and each functional's single points. Doses are 10 Pa of the precursor for 2 s and 100 Pa of each co-reactant for 10 s. optB88-vdW is close kin to rev-vdW-DF2, and RPBE has no dispersion, which can give a molecule a false barrier to landing. The model has only the film's own surface and buries free carbon only where a quantity says so, so it can miss the decomposition that ends a real window. It assumes that by-products never return, so that an uphill cycle can run, that a dose of Si or B limits itself, and that just one layer of a compound film can react in a cycle, and mixes freely. It also assumes that H and a co-reactant's own species don't crowd the precursor's, though in DFT's layers they do. Many windows rest on that, so a note gives rev-vdW-DF2's value with shared crowding where it differs. Each cycle has its own list of steps, whose choice can change a carbon-bearing precursor's growth hundreds of times, and decide whether there is any. A full layer can jam, since a step's products need their whole size in it, which can give a false lack of growth. Growth can be very sensitive to those sizes: making one residue 7% smaller cut one cycle's a hundredfold, and giving fragments that differ only in H their own sizes, in place of one, moved some onsets by over 200 K, in several functionals alike. Growth counts as the film's where it's near its composition, the precursor doesn't go on depositing with its residues, and no one foreign solid stays favoured, with over one atom a nm² of its foreign elements on the face, through all the doses (in unlimited growth, the precursor's) of the last cycle, or of most of the last ones where they swing. One usually is after some dose, so a real film may be impure. Growth doesn't count as self-limited where a longer dose of the precursor, or of a co-reactant with Al or Zn, was found to raise the deposit steeply, to several layers. All four functionals put every checked deposition from a halide, a carbonyl or RuO4 too far uphill, by about half of its enthalpy's mean size, so a lack of growth, or etching, may be false even where they agree. This model missed our pass mark against published processes (70% of each outcome right, and temperatures within 50 K, better than guessing their median and 75% in order). So did an earlier version, whose cases guided its changes. It ran at its own doses, on flat faces, and is fitted to no case, but wasn't built blind to any. Growth counted, self-limited or not, at any temperature that the paper tried, unless one foreign solid stayed favoured. The figures are rev-vdW-DF2's. Its new cases are too few for a pass. Of 6 processes that grew the metal, it grew it in 3, but all of those are just old cases with one more dose. In 6 that grew an oxide or a nitride, it grew no metal, but nothing else either. For 7 precursors, its temperatures of decomposition were a mean 219 K from the published ones (42% of the absolute temperature; +162 K with its sign), or 120 K (23%; +40 K) if their carbon can become graphite, against 85 K for guessing their median. Many of the published ones are only upper bounds, and one is disputed. On the old cases, which are no test of the changes, it grew the metal in 19 of the 24 that did (RPBE in 4, and rev-vdW-DF2 in 2 if every adsorbate crowds every other), and wrongly in 3 of the 11 that didn't. It was off by 78 K (16%; +58 K) in 18 lowest reported temperatures of growth, against 47 K for guessing, and by 267 K (50%; +255 K) in 8 of decomposition, or 126 K (24%; +37 K) with graphite, against 86 K. Temperatures outside 50 to 650 °C count as those ends, and without graphite 9 of the 15 precursors didn't decompose below 650 °C. Most of the processes that grew the metal burn the ligands of Ru, Rh or Ir, and none confirms the model's growth from a chloride, or of a silicide or an aluminide. The model also missed our pass mark on published processes for Co, Cu, Ni, Pt, W and four nitrides, with no silicide or aluminide among them. They were listed beforehand, but the model was then changed after runs on closely related cycles, and a few weren't calculated. In rev-vdW-DF2 it grew the metal in 13 of 15 that did (7 if every adsorbate crowds every other, and 4 in RPBE), though two of those were only a Cu precursor's own decomposition. The count stayed at 13 until more of nitrogen's steps were added, which made it 14, but that came after these results had been seen, so the gain is no test. It grew the metal in just 2 of 12 more that had been set aside as poorer tests. It grew a conducting nitride in 2 of 10 that did, and only from 450 °C. Of 28 that gave an oxide, another nitride or nothing, it wrongly grew the conductor in 11 (4 with that crowding), and nothing in 14. With O₂ or O₃ as the only co-reactant, all 12 processes of Co, Cu, Ni and W really gave oxides, but it gave the metal in 7. It was off by a mean 122 K (23% of the absolute temperature; +89 K with its sign) in 11 lowest reported temperatures of growth, most of all on the nitrides, against 79 K for guessing their median. In 11 temperatures of decomposition, many only bounds and none on Cu or Ni, it was off by 264 K (51%; +264 K), or 135 K (26%; +84 K) with graphite, against 66 K. Those figures count as 650 °C the 2 that didn't grow below that, and the 7 that didn't decompose (1 with graphite)."], "members": [{"member": "Ni(CH2CHCH2)2", "note": "No temperature can be given in RPBE. With shared crowding, 473 K. The precursor's carbon has no sink in the model's main runs, so any that stays shuts the face, and limits the growth by assumption. A lack of deposition by the precursor alone, or a window's upper end, is therefore no sign that it's stable. In the other limit, if its carbon can also become graphite with no barrier, which may be too easy, the precursor alone first goes on depositing at 150 °C in rev-vdW-DF2. Only bare C atoms and chains become graphite, so any other fragments can jam the face, and delay that by over 100 K.", "rev-vdW-DF2": 498.0, "r²SCAN+rVV10": 573.0, "optB88-vdW": 473.0}, {"member": "Ni(CH2CHCH2)Cp", "note": "No temperature can be given in RPBE. With shared crowding, 798 K. The precursor's carbon has no sink in the model's main runs, so any that stays shuts the face, and limits the growth by assumption. A lack of deposition by the precursor alone, or a window's upper end, is therefore no sign that it's stable. Only bare C atoms and chains become graphite, so any other fragments can jam the face, and delay that by over 100 K.", "rev-vdW-DF2": 823.0, "r²SCAN+rVV10": 873.0, "optB88-vdW": 798.0}, {"member": "Ni(CO)4", "note": "Perhaps lower in RPBE. With no Hubbard U, rev-vdW-DF2 forms NiO from its elements with a static energy of -1.50 eV, 40% less in size than r²SCAN+rVV10's -2.51, so it may miss an oxide. The precursor's carbon has no sink in the model's main runs, so any that stays shuts the face, and limits the growth by assumption. A lack of deposition by the precursor alone, or a window's upper end, is therefore no sign that it's stable. In the other limit, if its carbon can also become graphite with no barrier, which may be too easy, the precursor alone first goes on depositing at 75 °C in rev-vdW-DF2. Only bare C atoms and chains become graphite, so any other fragments can jam the face, and delay that by over 100 K.", "rev-vdW-DF2": 348.0, "r²SCAN+rVV10": 348.0, "optB88-vdW": 348.0, "RPBE": 323.0}, {"member": "Ni(EtCp)2", "note": "No temperature can be given in rev-vdW-DF2, r²SCAN+rVV10, optB88-vdW and RPBE. The precursor's carbon has no sink in the model's main runs, so any that stays shuts the face, and limits the growth by assumption. A lack of deposition by the precursor alone, or a window's upper end, is therefore no sign that it's stable. In the other limit, if its carbon can also become graphite with no barrier, which may be too easy, the precursor alone first goes on depositing at 350 °C in rev-vdW-DF2. Only bare C atoms and chains become graphite, so any other fragments can jam the face, and delay that by over 100 K."}, {"member": "Ni(Me-amd)2", "note": "No temperature can be given in rev-vdW-DF2, r²SCAN+rVV10, optB88-vdW and RPBE. The precursor's carbon has no sink in the model's main runs, so any that stays shuts the face, and limits the growth by assumption. A lack of deposition by the precursor alone, or a window's upper end, is therefore no sign that it's stable. Only bare C atoms and chains become graphite, so any other fragments can jam the face, and delay that by over 100 K."}, {"member": "Ni(acac)2", "note": "No temperature can be given in rev-vdW-DF2, r²SCAN+rVV10, optB88-vdW and RPBE. With no Hubbard U, rev-vdW-DF2 forms NiO from its elements with a static energy of -1.50 eV, 40% less in size than r²SCAN+rVV10's -2.51, so it may miss an oxide. The precursor's carbon has no sink in the model's main runs, so any that stays shuts the face, and limits the growth by assumption. A lack of deposition by the precursor alone, or a window's upper end, is therefore no sign that it's stable. In the other limit, if its carbon can also become graphite with no barrier, which may be too easy, the precursor alone first goes on depositing at 225 °C in rev-vdW-DF2. Only bare C atoms and chains become graphite, so any other fragments can jam the face, and delay that by over 100 K."}, {"member": "Ni(dmap)2", "note": "No temperature can be given in r²SCAN+rVV10 and RPBE. With shared crowding, 473 K. With no Hubbard U, rev-vdW-DF2 forms NiO from its elements with a static energy of -1.50 eV, 40% less in size than r²SCAN+rVV10's -2.51, so it may miss an oxide. The precursor's carbon has no sink in the model's main runs, so any that stays shuts the face, and limits the growth by assumption. A lack of deposition by the precursor alone, or a window's upper end, is therefore no sign that it's stable. In the other limit, if its carbon can also become graphite with no barrier, which may be too easy, the precursor alone first goes on depositing at 150 °C in rev-vdW-DF2. Only bare C atoms and chains become graphite, so any other fragments can jam the face, and delay that by over 100 K.", "rev-vdW-DF2": 448.0, "optB88-vdW": 448.0}, {"member": "Ni(iPr-dad)2", "note": "No temperature can be given in rev-vdW-DF2, r²SCAN+rVV10, optB88-vdW and RPBE. The precursor's carbon has no sink in the model's main runs, so any that stays shuts the face, and limits the growth by assumption. A lack of deposition by the precursor alone, or a window's upper end, is therefore no sign that it's stable. In the other limit, if its carbon can also become graphite with no barrier, which may be too easy, the precursor alone first goes on depositing at 200 °C in rev-vdW-DF2. Only bare C atoms and chains become graphite, so any other fragments can jam the face, and delay that by over 100 K."}, {"member": "Ni(tmeda)Cl2", "note": "No temperature can be given in r²SCAN+rVV10. With shared crowding, 798 K. The precursor's carbon has no sink in the model's main runs, so any that stays shuts the face, and limits the growth by assumption. A lack of deposition by the precursor alone, or a window's upper end, is therefore no sign that it's stable. In the other limit, if its carbon can also become graphite with no barrier, which may be too easy, the precursor alone first goes on depositing at 500 °C in rev-vdW-DF2. Only bare C atoms and chains become graphite, so any other fragments can jam the face, and delay that by over 100 K. Each functional takes free Ni(tmeda)Cl2 at its own lowest spin, with 0 unpaired electrons in rev-vdW-DF2, but 2 in r²SCAN+rVV10 and 2 in RPBE. On the face they all began from rev-vdW-DF2's spin, so one that favours another may bind it too weakly, by up to several tenths of an eV.", "rev-vdW-DF2": 773.0, "optB88-vdW": 823.0, "RPBE": 623.0}, {"member": "NiCl2", "note": "Its outcome depends on steps whose tops weren't found. For this halide the functionals may err downhill. rev-vdW-DF2's enthalpy of NiCl2(g) → Ni(s) + Cl2(g) at 25 °C is 0.29 eV, 63% under CCSD(T)'s 0.78 (which uses the metal's measured sublimation), and optB88-vdW's is near it. So their growth, above all by the precursor alone, may be false or begin too cold. In rev-vdW-DF2 NiCl2's dose is over 10,000 times its vapour pressure at 50 to 275 °C, so it would probably just condense there. The model doesn't let it, so any growth there may be false.", "rev-vdW-DF2": 598.0, "r²SCAN+rVV10": 923.0, "optB88-vdW": 623.0, "RPBE": 923.0}, {"member": "NiCp(NO)", "note": "With shared crowding, 823 K. With no Hubbard U, rev-vdW-DF2 forms NiO from its elements with a static energy of -1.50 eV, 40% less in size than r²SCAN+rVV10's -2.51, so it may miss an oxide. The precursor's carbon has no sink in the model's main runs, so any that stays shuts the face, and limits the growth by assumption. A lack of deposition by the precursor alone, or a window's upper end, is therefore no sign that it's stable. Only bare C atoms and chains become graphite, so any other fragments can jam the face, and delay that by over 100 K.", "rev-vdW-DF2": 798.0, "r²SCAN+rVV10": 773.0, "optB88-vdW": 798.0, "RPBE": 673.0}, {"member": "NiCp2", "note": "No temperature can be given in rev-vdW-DF2, r²SCAN+rVV10, optB88-vdW and RPBE. The precursor's carbon has no sink in the model's main runs, so any that stays shuts the face, and limits the growth by assumption. A lack of deposition by the precursor alone, or a window's upper end, is therefore no sign that it's stable. In the other limit, if its carbon can also become graphite with no barrier, which may be too easy, the precursor alone first goes on depositing at 275 °C in rev-vdW-DF2. Only bare C atoms and chains become graphite, so any other fragments can jam the face, and delay that by over 100 K."}], "agreement": {"all methods but RPBE": {"on_each_member's_sign": {"agree": 7, "disagree": 0}, "on_each_pair's_order": {"agree": 15, "disagree": 2, "too_close_to_tell": 4}}, "all methods": {"on_each_member's_sign": {"agree": 7, "disagree": 0}, "on_each_pair's_order": {"agree": 14, "disagree": 3, "too_close_to_tell": 4}}, "optB88-vdW against rev-vdW-DF2": {"on_each_member's_sign": {"agree": 7, "disagree": 0}, "on_each_pair's_order": {"agree": 17, "disagree": 0, "too_close_to_tell": 4}, "mean_difference": 3.57, "mean_absolute_difference_as_percent_of_the_mean_size": 2.9, "mean_absolute_difference_in_changes_between_members_as_percent_of_their_mean_size": 13.5}, "r²SCAN+rVV10 against rev-vdW-DF2": {"on_each_member's_sign": {"agree": 5, "disagree": 0}, "on_each_pair's_order": {"agree": 7, "disagree": 2, "too_close_to_tell": 1}, "mean_difference": 85.0, "mean_absolute_difference_as_percent_of_the_mean_size": 15.5, "mean_absolute_difference_in_changes_between_members_as_percent_of_their_mean_size": 62.0}, "RPBE against rev-vdW-DF2": {"on_each_member's_sign": {"agree": 4, "disagree": 0}, "on_each_pair's_order": {"agree": 3, "disagree": 2, "too_close_to_tell": 1}, "mean_difference": 6.25, "mean_absolute_difference_as_percent_of_the_mean_size": 24.8, "mean_absolute_difference_in_changes_between_members_as_percent_of_their_mean_size": 100.0}}}, {"quantity": "the lowest temperature at which one dose of the precursor by itself leaves a C atom a nm² in broken ligands, in K", "methods_and_checks": ["Our own mean-field simulations of thermal ALD on one face of the film, every 25 °C from 50 to 650 °C, with rate constants from plane-wave DFT: rev-vdW-DF2's structures and vibrations, and each functional's single points. Doses are 10 Pa of the precursor for 2 s and 100 Pa of each co-reactant for 10 s. optB88-vdW is close kin to rev-vdW-DF2, and RPBE has no dispersion, which can give a molecule a false barrier to landing. The model has only the film's own surface and buries free carbon only where a quantity says so, so it can miss the decomposition that ends a real window. It assumes that by-products never return, so that an uphill cycle can run, that a dose of Si or B limits itself, and that just one layer of a compound film can react in a cycle, and mixes freely. It also assumes that H and a co-reactant's own species don't crowd the precursor's, though in DFT's layers they do. Many windows rest on that, so a note gives rev-vdW-DF2's value with shared crowding where it differs. Each cycle has its own list of steps, whose choice can change a carbon-bearing precursor's growth hundreds of times, and decide whether there is any. A full layer can jam, since a step's products need their whole size in it, which can give a false lack of growth. Growth can be very sensitive to those sizes: making one residue 7% smaller cut one cycle's a hundredfold, and giving fragments that differ only in H their own sizes, in place of one, moved some onsets by over 200 K, in several functionals alike. Growth counts as the film's where it's near its composition, the precursor doesn't go on depositing with its residues, and no one foreign solid stays favoured, with over one atom a nm² of its foreign elements on the face, through all the doses (in unlimited growth, the precursor's) of the last cycle, or of most of the last ones where they swing. One usually is after some dose, so a real film may be impure. Growth doesn't count as self-limited where a longer dose of the precursor, or of a co-reactant with Al or Zn, was found to raise the deposit steeply, to several layers. All four functionals put every checked deposition from a halide, a carbonyl or RuO4 too far uphill, by about half of its enthalpy's mean size, so a lack of growth, or etching, may be false even where they agree. This model missed our pass mark against published processes (70% of each outcome right, and temperatures within 50 K, better than guessing their median and 75% in order). So did an earlier version, whose cases guided its changes. It ran at its own doses, on flat faces, and is fitted to no case, but wasn't built blind to any. Growth counted, self-limited or not, at any temperature that the paper tried, unless one foreign solid stayed favoured. The figures are rev-vdW-DF2's. Its new cases are too few for a pass. Of 6 processes that grew the metal, it grew it in 3, but all of those are just old cases with one more dose. In 6 that grew an oxide or a nitride, it grew no metal, but nothing else either. For 7 precursors, its temperatures of decomposition were a mean 219 K from the published ones (42% of the absolute temperature; +162 K with its sign), or 120 K (23%; +40 K) if their carbon can become graphite, against 85 K for guessing their median. Many of the published ones are only upper bounds, and one is disputed. On the old cases, which are no test of the changes, it grew the metal in 19 of the 24 that did (RPBE in 4, and rev-vdW-DF2 in 2 if every adsorbate crowds every other), and wrongly in 3 of the 11 that didn't. It was off by 78 K (16%; +58 K) in 18 lowest reported temperatures of growth, against 47 K for guessing, and by 267 K (50%; +255 K) in 8 of decomposition, or 126 K (24%; +37 K) with graphite, against 86 K. Temperatures outside 50 to 650 °C count as those ends, and without graphite 9 of the 15 precursors didn't decompose below 650 °C. Most of the processes that grew the metal burn the ligands of Ru, Rh or Ir, and none confirms the model's growth from a chloride, or of a silicide or an aluminide. The model also missed our pass mark on published processes for Co, Cu, Ni, Pt, W and four nitrides, with no silicide or aluminide among them. They were listed beforehand, but the model was then changed after runs on closely related cycles, and a few weren't calculated. In rev-vdW-DF2 it grew the metal in 13 of 15 that did (7 if every adsorbate crowds every other, and 4 in RPBE), though two of those were only a Cu precursor's own decomposition. The count stayed at 13 until more of nitrogen's steps were added, which made it 14, but that came after these results had been seen, so the gain is no test. It grew the metal in just 2 of 12 more that had been set aside as poorer tests. It grew a conducting nitride in 2 of 10 that did, and only from 450 °C. Of 28 that gave an oxide, another nitride or nothing, it wrongly grew the conductor in 11 (4 with that crowding), and nothing in 14. With O₂ or O₃ as the only co-reactant, all 12 processes of Co, Cu, Ni and W really gave oxides, but it gave the metal in 7. It was off by a mean 122 K (23% of the absolute temperature; +89 K with its sign) in 11 lowest reported temperatures of growth, most of all on the nitrides, against 79 K for guessing their median. In 11 temperatures of decomposition, many only bounds and none on Cu or Ni, it was off by 264 K (51%; +264 K), or 135 K (26%; +84 K) with graphite, against 66 K. Those figures count as 650 °C the 2 that didn't grow below that, and the 7 that didn't decompose (1 with graphite)."], "members": [{"member": "Ni(CH2CHCH2)2", "note": "Perhaps lower in rev-vdW-DF2, r²SCAN+rVV10 and optB88-vdW. The precursor's carbon has no sink in the model's main runs, so any that stays shuts the face, and limits the growth by assumption. A lack of deposition by the precursor alone, or a window's upper end, is therefore no sign that it's stable. In the other limit, if its carbon can also become graphite with no barrier, which may be too easy, the precursor alone first goes on depositing at 150 °C in rev-vdW-DF2. Only bare C atoms and chains become graphite, so any other fragments can jam the face, and delay that by over 100 K.", "rev-vdW-DF2": 323.0, "r²SCAN+rVV10": 323.0, "optB88-vdW": 323.0, "RPBE": 923.0}, {"member": "Ni(CH2CHCH2)Cp", "note": "None up to 923 K in RPBE. Perhaps lower in rev-vdW-DF2, r²SCAN+rVV10 and optB88-vdW. The precursor's carbon has no sink in the model's main runs, so any that stays shuts the face, and limits the growth by assumption. A lack of deposition by the precursor alone, or a window's upper end, is therefore no sign that it's stable. Only bare C atoms and chains become graphite, so any other fragments can jam the face, and delay that by over 100 K.", "rev-vdW-DF2": 323.0, "r²SCAN+rVV10": 323.0, "optB88-vdW": 323.0}, {"member": "Ni(CO)4", "note": "None up to 923 K in rev-vdW-DF2, r²SCAN+rVV10, optB88-vdW and RPBE. With no Hubbard U, rev-vdW-DF2 forms NiO from its elements with a static energy of -1.50 eV, 40% less in size than r²SCAN+rVV10's -2.51, so it may miss an oxide. The precursor's carbon has no sink in the model's main runs, so any that stays shuts the face, and limits the growth by assumption. A lack of deposition by the precursor alone, or a window's upper end, is therefore no sign that it's stable. In the other limit, if its carbon can also become graphite with no barrier, which may be too easy, the precursor alone first goes on depositing at 75 °C in rev-vdW-DF2. Only bare C atoms and chains become graphite, so any other fragments can jam the face, and delay that by over 100 K."}, {"member": "Ni(EtCp)2", "note": "None up to 923 K in RPBE. Perhaps lower in rev-vdW-DF2, r²SCAN+rVV10 and optB88-vdW. The precursor's carbon has no sink in the model's main runs, so any that stays shuts the face, and limits the growth by assumption. A lack of deposition by the precursor alone, or a window's upper end, is therefore no sign that it's stable. In the other limit, if its carbon can also become graphite with no barrier, which may be too easy, the precursor alone first goes on depositing at 350 °C in rev-vdW-DF2. Only bare C atoms and chains become graphite, so any other fragments can jam the face, and delay that by over 100 K.", "rev-vdW-DF2": 323.0, "r²SCAN+rVV10": 323.0, "optB88-vdW": 323.0}, {"member": "Ni(Me-amd)2", "note": "None up to 923 K in RPBE. Perhaps lower in rev-vdW-DF2, r²SCAN+rVV10 and optB88-vdW. The precursor's carbon has no sink in the model's main runs, so any that stays shuts the face, and limits the growth by assumption. A lack of deposition by the precursor alone, or a window's upper end, is therefore no sign that it's stable. Only bare C atoms and chains become graphite, so any other fragments can jam the face, and delay that by over 100 K.", "rev-vdW-DF2": 323.0, "r²SCAN+rVV10": 323.0, "optB88-vdW": 323.0}, {"member": "Ni(acac)2", "note": "None up to 923 K in RPBE. Perhaps lower in rev-vdW-DF2, r²SCAN+rVV10 and optB88-vdW. With no Hubbard U, rev-vdW-DF2 forms NiO from its elements with a static energy of -1.50 eV, 40% less in size than r²SCAN+rVV10's -2.51, so it may miss an oxide. The precursor's carbon has no sink in the model's main runs, so any that stays shuts the face, and limits the growth by assumption. A lack of deposition by the precursor alone, or a window's upper end, is therefore no sign that it's stable. In the other limit, if its carbon can also become graphite with no barrier, which may be too easy, the precursor alone first goes on depositing at 225 °C in rev-vdW-DF2. Only bare C atoms and chains become graphite, so any other fragments can jam the face, and delay that by over 100 K.", "rev-vdW-DF2": 323.0, "r²SCAN+rVV10": 323.0, "optB88-vdW": 323.0}, {"member": "Ni(dmap)2", "note": "None up to 923 K in RPBE. Perhaps lower in rev-vdW-DF2, r²SCAN+rVV10 and optB88-vdW. With no Hubbard U, rev-vdW-DF2 forms NiO from its elements with a static energy of -1.50 eV, 40% less in size than r²SCAN+rVV10's -2.51, so it may miss an oxide. The precursor's carbon has no sink in the model's main runs, so any that stays shuts the face, and limits the growth by assumption. A lack of deposition by the precursor alone, or a window's upper end, is therefore no sign that it's stable. In the other limit, if its carbon can also become graphite with no barrier, which may be too easy, the precursor alone first goes on depositing at 150 °C in rev-vdW-DF2. Only bare C atoms and chains become graphite, so any other fragments can jam the face, and delay that by over 100 K.", "rev-vdW-DF2": 323.0, "r²SCAN+rVV10": 323.0, "optB88-vdW": 323.0}, {"member": "Ni(iPr-dad)2", "note": "None up to 923 K in RPBE. Perhaps lower in rev-vdW-DF2, r²SCAN+rVV10 and optB88-vdW. The precursor's carbon has no sink in the model's main runs, so any that stays shuts the face, and limits the growth by assumption. A lack of deposition by the precursor alone, or a window's upper end, is therefore no sign that it's stable. In the other limit, if its carbon can also become graphite with no barrier, which may be too easy, the precursor alone first goes on depositing at 200 °C in rev-vdW-DF2. Only bare C atoms and chains become graphite, so any other fragments can jam the face, and delay that by over 100 K.", "rev-vdW-DF2": 323.0, "r²SCAN+rVV10": 323.0, "optB88-vdW": 323.0}, {"member": "Ni(tmeda)Cl2", "note": "With shared crowding, 723 K. The precursor's carbon has no sink in the model's main runs, so any that stays shuts the face, and limits the growth by assumption. A lack of deposition by the precursor alone, or a window's upper end, is therefore no sign that it's stable. In the other limit, if its carbon can also become graphite with no barrier, which may be too easy, the precursor alone first goes on depositing at 500 °C in rev-vdW-DF2. Only bare C atoms and chains become graphite, so any other fragments can jam the face, and delay that by over 100 K. Each functional takes free Ni(tmeda)Cl2 at its own lowest spin, with 0 unpaired electrons in rev-vdW-DF2, but 2 in r²SCAN+rVV10 and 2 in RPBE. On the face they all began from rev-vdW-DF2's spin, so one that favours another may bind it too weakly, by up to several tenths of an eV.", "rev-vdW-DF2": 698.0, "r²SCAN+rVV10": 773.0, "optB88-vdW": 748.0, "RPBE": 423.0}, {"member": "NiCp(NO)", "note": "Perhaps lower in rev-vdW-DF2, r²SCAN+rVV10 and optB88-vdW. With no Hubbard U, rev-vdW-DF2 forms NiO from its elements with a static energy of -1.50 eV, 40% less in size than r²SCAN+rVV10's -2.51, so it may miss an oxide. The precursor's carbon has no sink in the model's main runs, so any that stays shuts the face, and limits the growth by assumption. A lack of deposition by the precursor alone, or a window's upper end, is therefore no sign that it's stable. Only bare C atoms and chains become graphite, so any other fragments can jam the face, and delay that by over 100 K.", "rev-vdW-DF2": 323.0, "r²SCAN+rVV10": 323.0, "optB88-vdW": 323.0, "RPBE": 448.0}, {"member": "NiCp2", "note": "None up to 923 K in RPBE. Perhaps lower in rev-vdW-DF2, r²SCAN+rVV10 and optB88-vdW. With shared crowding, 348 K. The precursor's carbon has no sink in the model's main runs, so any that stays shuts the face, and limits the growth by assumption. A lack of deposition by the precursor alone, or a window's upper end, is therefore no sign that it's stable. In the other limit, if its carbon can also become graphite with no barrier, which may be too easy, the precursor alone first goes on depositing at 275 °C in rev-vdW-DF2. Only bare C atoms and chains become graphite, so any other fragments can jam the face, and delay that by over 100 K.", "rev-vdW-DF2": 323.0, "r²SCAN+rVV10": 323.0, "optB88-vdW": 323.0}], "agreement": {"all methods but RPBE": {"on_each_member's_sign": {"agree": 10, "disagree": 0}, "on_each_pair's_order": {"agree": 9, "disagree": 0, "too_close_to_tell": 36}}, "all methods": {"on_each_member's_sign": {"agree": 10, "disagree": 0}, "on_each_pair's_order": {"agree": 7, "disagree": 1, "too_close_to_tell": 37}}, "r²SCAN+rVV10 against rev-vdW-DF2": {"on_each_member's_sign": {"agree": 10, "disagree": 0}, "on_each_pair's_order": {"agree": 9, "disagree": 0, "too_close_to_tell": 36}, "mean_difference": 7.5, "mean_absolute_difference_as_percent_of_the_mean_size": 2.1, "mean_absolute_difference_in_changes_between_members_as_percent_of_their_mean_size": 20.0}, "optB88-vdW against rev-vdW-DF2": {"on_each_member's_sign": {"agree": 10, "disagree": 0}, "on_each_pair's_order": {"agree": 9, "disagree": 0, "too_close_to_tell": 36}, "mean_difference": 5.0, "mean_absolute_difference_as_percent_of_the_mean_size": 1.4, "mean_absolute_difference_in_changes_between_members_as_percent_of_their_mean_size": 13.3}, "RPBE against rev-vdW-DF2": {"on_each_member's_sign": {"agree": 3, "disagree": 0}, "on_each_pair's_order": {"agree": 0, "disagree": 1, "too_close_to_tell": 2}, "mean_difference": 150.0, "mean_absolute_difference_as_percent_of_the_mean_size": 74.4, "mean_absolute_difference_in_changes_between_members_as_percent_of_their_mean_size": 233.3}}}, {"quantity": "the lowest temperature at which the precursor by itself goes on depositing if its carbon can also become graphite with no barrier, in K", "methods_and_checks": ["Our own mean-field simulations of thermal ALD on one face of the film, every 25 °C from 50 to 650 °C, with rate constants from plane-wave DFT: rev-vdW-DF2's structures and vibrations, and each functional's single points. Doses are 10 Pa of the precursor for 2 s and 100 Pa of each co-reactant for 10 s. optB88-vdW is close kin to rev-vdW-DF2, and RPBE has no dispersion, which can give a molecule a false barrier to landing. The model has only the film's own surface and buries free carbon only where a quantity says so, so it can miss the decomposition that ends a real window. It assumes that by-products never return, so that an uphill cycle can run, that a dose of Si or B limits itself, and that just one layer of a compound film can react in a cycle, and mixes freely. It also assumes that H and a co-reactant's own species don't crowd the precursor's, though in DFT's layers they do. Many windows rest on that, so a note gives rev-vdW-DF2's value with shared crowding where it differs. Each cycle has its own list of steps, whose choice can change a carbon-bearing precursor's growth hundreds of times, and decide whether there is any. A full layer can jam, since a step's products need their whole size in it, which can give a false lack of growth. Growth can be very sensitive to those sizes: making one residue 7% smaller cut one cycle's a hundredfold, and giving fragments that differ only in H their own sizes, in place of one, moved some onsets by over 200 K, in several functionals alike. Growth counts as the film's where it's near its composition, the precursor doesn't go on depositing with its residues, and no one foreign solid stays favoured, with over one atom a nm² of its foreign elements on the face, through all the doses (in unlimited growth, the precursor's) of the last cycle, or of most of the last ones where they swing. One usually is after some dose, so a real film may be impure. Growth doesn't count as self-limited where a longer dose of the precursor, or of a co-reactant with Al or Zn, was found to raise the deposit steeply, to several layers. All four functionals put every checked deposition from a halide, a carbonyl or RuO4 too far uphill, by about half of its enthalpy's mean size, so a lack of growth, or etching, may be false even where they agree. This model missed our pass mark against published processes (70% of each outcome right, and temperatures within 50 K, better than guessing their median and 75% in order). So did an earlier version, whose cases guided its changes. It ran at its own doses, on flat faces, and is fitted to no case, but wasn't built blind to any. Growth counted, self-limited or not, at any temperature that the paper tried, unless one foreign solid stayed favoured. The figures are rev-vdW-DF2's. Its new cases are too few for a pass. Of 6 processes that grew the metal, it grew it in 3, but all of those are just old cases with one more dose. In 6 that grew an oxide or a nitride, it grew no metal, but nothing else either. For 7 precursors, its temperatures of decomposition were a mean 219 K from the published ones (42% of the absolute temperature; +162 K with its sign), or 120 K (23%; +40 K) if their carbon can become graphite, against 85 K for guessing their median. Many of the published ones are only upper bounds, and one is disputed. On the old cases, which are no test of the changes, it grew the metal in 19 of the 24 that did (RPBE in 4, and rev-vdW-DF2 in 2 if every adsorbate crowds every other), and wrongly in 3 of the 11 that didn't. It was off by 78 K (16%; +58 K) in 18 lowest reported temperatures of growth, against 47 K for guessing, and by 267 K (50%; +255 K) in 8 of decomposition, or 126 K (24%; +37 K) with graphite, against 86 K. Temperatures outside 50 to 650 °C count as those ends, and without graphite 9 of the 15 precursors didn't decompose below 650 °C. Most of the processes that grew the metal burn the ligands of Ru, Rh or Ir, and none confirms the model's growth from a chloride, or of a silicide or an aluminide. The model also missed our pass mark on published processes for Co, Cu, Ni, Pt, W and four nitrides, with no silicide or aluminide among them. They were listed beforehand, but the model was then changed after runs on closely related cycles, and a few weren't calculated. In rev-vdW-DF2 it grew the metal in 13 of 15 that did (7 if every adsorbate crowds every other, and 4 in RPBE), though two of those were only a Cu precursor's own decomposition. The count stayed at 13 until more of nitrogen's steps were added, which made it 14, but that came after these results had been seen, so the gain is no test. It grew the metal in just 2 of 12 more that had been set aside as poorer tests. It grew a conducting nitride in 2 of 10 that did, and only from 450 °C. Of 28 that gave an oxide, another nitride or nothing, it wrongly grew the conductor in 11 (4 with that crowding), and nothing in 14. With O₂ or O₃ as the only co-reactant, all 12 processes of Co, Cu, Ni and W really gave oxides, but it gave the metal in 7. It was off by a mean 122 K (23% of the absolute temperature; +89 K with its sign) in 11 lowest reported temperatures of growth, most of all on the nitrides, against 79 K for guessing their median. In 11 temperatures of decomposition, many only bounds and none on Cu or Ni, it was off by 264 K (51%; +264 K), or 135 K (26%; +84 K) with graphite, against 66 K. Those figures count as 650 °C the 2 that didn't grow below that, and the 7 that didn't decompose (1 with graphite)."], "members": [{"member": "Ni(CH2CHCH2)2", "note": "With shared crowding, 448 K. The precursor's carbon has no sink in the model's main runs, so any that stays shuts the face, and limits the growth by assumption. A lack of deposition by the precursor alone, or a window's upper end, is therefore no sign that it's stable. In the other limit, if its carbon can also become graphite with no barrier, which may be too easy, the precursor alone first goes on depositing at 150 °C in rev-vdW-DF2. Only bare C atoms and chains become graphite, so any other fragments can jam the face, and delay that by over 100 K.", "rev-vdW-DF2": 423.0, "r²SCAN+rVV10": 423.0, "optB88-vdW": 423.0, "RPBE": 848.0}, {"member": "Ni(CH2CHCH2)Cp", "note": "No temperature can be given in RPBE. With shared crowding, 598 K. The precursor's carbon has no sink in the model's main runs, so any that stays shuts the face, and limits the growth by assumption. A lack of deposition by the precursor alone, or a window's upper end, is therefore no sign that it's stable. Only bare C atoms and chains become graphite, so any other fragments can jam the face, and delay that by over 100 K.", "rev-vdW-DF2": 573.0, "r²SCAN+rVV10": 523.0, "optB88-vdW": 573.0}, {"member": "Ni(CO)4", "note": "Perhaps lower in RPBE. With no Hubbard U, rev-vdW-DF2 forms NiO from its elements with a static energy of -1.50 eV, 40% less in size than r²SCAN+rVV10's -2.51, so it may miss an oxide. The precursor's carbon has no sink in the model's main runs, so any that stays shuts the face, and limits the growth by assumption. A lack of deposition by the precursor alone, or a window's upper end, is therefore no sign that it's stable. In the other limit, if its carbon can also become graphite with no barrier, which may be too easy, the precursor alone first goes on depositing at 75 °C in rev-vdW-DF2. Only bare C atoms and chains become graphite, so any other fragments can jam the face, and delay that by over 100 K.", "rev-vdW-DF2": 348.0, "r²SCAN+rVV10": 348.0, "optB88-vdW": 348.0, "RPBE": 323.0}, {"member": "Ni(EtCp)2", "note": "No temperature can be given in RPBE. The precursor's carbon has no sink in the model's main runs, so any that stays shuts the face, and limits the growth by assumption. A lack of deposition by the precursor alone, or a window's upper end, is therefore no sign that it's stable. In the other limit, if its carbon can also become graphite with no barrier, which may be too easy, the precursor alone first goes on depositing at 350 °C in rev-vdW-DF2. Only bare C atoms and chains become graphite, so any other fragments can jam the face, and delay that by over 100 K.", "rev-vdW-DF2": 623.0, "r²SCAN+rVV10": 598.0, "optB88-vdW": 623.0}, {"member": "Ni(Me-amd)2", "note": "No temperature can be given in RPBE. The precursor's carbon has no sink in the model's main runs, so any that stays shuts the face, and limits the growth by assumption. A lack of deposition by the precursor alone, or a window's upper end, is therefore no sign that it's stable. Only bare C atoms and chains become graphite, so any other fragments can jam the face, and delay that by over 100 K.", "rev-vdW-DF2": 573.0, "r²SCAN+rVV10": 573.0, "optB88-vdW": 573.0}, {"member": "Ni(acac)2", "note": "No temperature can be given in RPBE. With no Hubbard U, rev-vdW-DF2 forms NiO from its elements with a static energy of -1.50 eV, 40% less in size than r²SCAN+rVV10's -2.51, so it may miss an oxide. The precursor's carbon has no sink in the model's main runs, so any that stays shuts the face, and limits the growth by assumption. A lack of deposition by the precursor alone, or a window's upper end, is therefore no sign that it's stable. In the other limit, if its carbon can also become graphite with no barrier, which may be too easy, the precursor alone first goes on depositing at 225 °C in rev-vdW-DF2. Only bare C atoms and chains become graphite, so any other fragments can jam the face, and delay that by over 100 K.", "rev-vdW-DF2": 498.0, "r²SCAN+rVV10": 473.0, "optB88-vdW": 473.0}, {"member": "Ni(dmap)2", "note": "No temperature can be given in RPBE. With shared crowding, 448 K. With no Hubbard U, rev-vdW-DF2 forms NiO from its elements with a static energy of -1.50 eV, 40% less in size than r²SCAN+rVV10's -2.51, so it may miss an oxide. The precursor's carbon has no sink in the model's main runs, so any that stays shuts the face, and limits the growth by assumption. A lack of deposition by the precursor alone, or a window's upper end, is therefore no sign that it's stable. In the other limit, if its carbon can also become graphite with no barrier, which may be too easy, the precursor alone first goes on depositing at 150 °C in rev-vdW-DF2. Only bare C atoms and chains become graphite, so any other fragments can jam the face, and delay that by over 100 K.", "rev-vdW-DF2": 423.0, "r²SCAN+rVV10": 448.0, "optB88-vdW": 423.0}, {"member": "Ni(iPr-dad)2", "note": "No temperature can be given in RPBE. With shared crowding, 498 K. The precursor's carbon has no sink in the model's main runs, so any that stays shuts the face, and limits the growth by assumption. A lack of deposition by the precursor alone, or a window's upper end, is therefore no sign that it's stable. In the other limit, if its carbon can also become graphite with no barrier, which may be too easy, the precursor alone first goes on depositing at 200 °C in rev-vdW-DF2. Only bare C atoms and chains become graphite, so any other fragments can jam the face, and delay that by over 100 K.", "rev-vdW-DF2": 473.0, "r²SCAN+rVV10": 498.0, "optB88-vdW": 498.0}, {"member": "Ni(tmeda)Cl2", "note": "With shared crowding, 798 K. The precursor's carbon has no sink in the model's main runs, so any that stays shuts the face, and limits the growth by assumption. A lack of deposition by the precursor alone, or a window's upper end, is therefore no sign that it's stable. In the other limit, if its carbon can also become graphite with no barrier, which may be too easy, the precursor alone first goes on depositing at 500 °C in rev-vdW-DF2. Only bare C atoms and chains become graphite, so any other fragments can jam the face, and delay that by over 100 K. Each functional takes free Ni(tmeda)Cl2 at its own lowest spin, with 0 unpaired electrons in rev-vdW-DF2, but 2 in r²SCAN+rVV10 and 2 in RPBE. On the face they all began from rev-vdW-DF2's spin, so one that favours another may bind it too weakly, by up to several tenths of an eV.", "rev-vdW-DF2": 773.0, "r²SCAN+rVV10": 898.0, "optB88-vdW": 773.0, "RPBE": 598.0}, {"member": "NiCp(NO)", "note": "With shared crowding, 598 K. With no Hubbard U, rev-vdW-DF2 forms NiO from its elements with a static energy of -1.50 eV, 40% less in size than r²SCAN+rVV10's -2.51, so it may miss an oxide. The precursor's carbon has no sink in the model's main runs, so any that stays shuts the face, and limits the growth by assumption. A lack of deposition by the precursor alone, or a window's upper end, is therefore no sign that it's stable. Only bare C atoms and chains become graphite, so any other fragments can jam the face, and delay that by over 100 K.", "rev-vdW-DF2": 573.0, "r²SCAN+rVV10": 548.0, "optB88-vdW": 598.0, "RPBE": 573.0}, {"member": "NiCp2", "note": "No temperature can be given in RPBE. With shared crowding, 573 K. The precursor's carbon has no sink in the model's main runs, so any that stays shuts the face, and limits the growth by assumption. A lack of deposition by the precursor alone, or a window's upper end, is therefore no sign that it's stable. In the other limit, if its carbon can also become graphite with no barrier, which may be too easy, the precursor alone first goes on depositing at 275 °C in rev-vdW-DF2. Only bare C atoms and chains become graphite, so any other fragments can jam the face, and delay that by over 100 K.", "rev-vdW-DF2": 548.0, "r²SCAN+rVV10": 523.0, "optB88-vdW": 548.0}], "agreement": {"all methods but RPBE": {"on_each_member's_sign": {"agree": 11, "disagree": 0}, "on_each_pair's_order": {"agree": 42, "disagree": 0, "too_close_to_tell": 13}}, "all methods": {"on_each_member's_sign": {"agree": 11, "disagree": 0}, "on_each_pair's_order": {"agree": 39, "disagree": 2, "too_close_to_tell": 14}}, "r²SCAN+rVV10 against rev-vdW-DF2": {"on_each_member's_sign": {"agree": 11, "disagree": 0}, "on_each_pair's_order": {"agree": 43, "disagree": 0, "too_close_to_tell": 12}, "mean_difference": 2.27, "mean_absolute_difference_as_percent_of_the_mean_size": 5.6, "mean_absolute_difference_in_changes_between_members_as_percent_of_their_mean_size": 35.6}, "optB88-vdW against rev-vdW-DF2": {"on_each_member's_sign": {"agree": 11, "disagree": 0}, "on_each_pair's_order": {"agree": 46, "disagree": 0, "too_close_to_tell": 9}, "mean_difference": 2.27, "mean_absolute_difference_as_percent_of_the_mean_size": 1.3, "mean_absolute_difference_in_changes_between_members_as_percent_of_their_mean_size": 9.6}, "RPBE against rev-vdW-DF2": {"on_each_member's_sign": {"agree": 4, "disagree": 0}, "on_each_pair's_order": {"agree": 3, "disagree": 2, "too_close_to_tell": 1}, "mean_difference": 56.2, "mean_absolute_difference_as_percent_of_the_mean_size": 29.5, "mean_absolute_difference_in_changes_between_members_as_percent_of_their_mean_size": 128.1}}}, {"quantity": "the width of the film's window of self-limited growth up to 400 °C, in K (25 for each temperature in it)", "methods_and_checks": ["Our own mean-field simulations of thermal ALD on one face of the film, every 25 °C from 50 to 650 °C, with rate constants from plane-wave DFT: rev-vdW-DF2's structures and vibrations, and each functional's single points. Doses are 10 Pa of the precursor for 2 s and 100 Pa of each co-reactant for 10 s. optB88-vdW is close kin to rev-vdW-DF2, and RPBE has no dispersion, which can give a molecule a false barrier to landing. The model has only the film's own surface and buries free carbon only where a quantity says so, so it can miss the decomposition that ends a real window. It assumes that by-products never return, so that an uphill cycle can run, that a dose of Si or B limits itself, and that just one layer of a compound film can react in a cycle, and mixes freely. It also assumes that H and a co-reactant's own species don't crowd the precursor's, though in DFT's layers they do. Many windows rest on that, so a note gives rev-vdW-DF2's value with shared crowding where it differs. Each cycle has its own list of steps, whose choice can change a carbon-bearing precursor's growth hundreds of times, and decide whether there is any. A full layer can jam, since a step's products need their whole size in it, which can give a false lack of growth. Growth can be very sensitive to those sizes: making one residue 7% smaller cut one cycle's a hundredfold, and giving fragments that differ only in H their own sizes, in place of one, moved some onsets by over 200 K, in several functionals alike. Growth counts as the film's where it's near its composition, the precursor doesn't go on depositing with its residues, and no one foreign solid stays favoured, with over one atom a nm² of its foreign elements on the face, through all the doses (in unlimited growth, the precursor's) of the last cycle, or of most of the last ones where they swing. One usually is after some dose, so a real film may be impure. Growth doesn't count as self-limited where a longer dose of the precursor, or of a co-reactant with Al or Zn, was found to raise the deposit steeply, to several layers. All four functionals put every checked deposition from a halide, a carbonyl or RuO4 too far uphill, by about half of its enthalpy's mean size, so a lack of growth, or etching, may be false even where they agree. This model missed our pass mark against published processes (70% of each outcome right, and temperatures within 50 K, better than guessing their median and 75% in order). So did an earlier version, whose cases guided its changes. It ran at its own doses, on flat faces, and is fitted to no case, but wasn't built blind to any. Growth counted, self-limited or not, at any temperature that the paper tried, unless one foreign solid stayed favoured. The figures are rev-vdW-DF2's. Its new cases are too few for a pass. Of 6 processes that grew the metal, it grew it in 3, but all of those are just old cases with one more dose. In 6 that grew an oxide or a nitride, it grew no metal, but nothing else either. For 7 precursors, its temperatures of decomposition were a mean 219 K from the published ones (42% of the absolute temperature; +162 K with its sign), or 120 K (23%; +40 K) if their carbon can become graphite, against 85 K for guessing their median. Many of the published ones are only upper bounds, and one is disputed. On the old cases, which are no test of the changes, it grew the metal in 19 of the 24 that did (RPBE in 4, and rev-vdW-DF2 in 2 if every adsorbate crowds every other), and wrongly in 3 of the 11 that didn't. It was off by 78 K (16%; +58 K) in 18 lowest reported temperatures of growth, against 47 K for guessing, and by 267 K (50%; +255 K) in 8 of decomposition, or 126 K (24%; +37 K) with graphite, against 86 K. Temperatures outside 50 to 650 °C count as those ends, and without graphite 9 of the 15 precursors didn't decompose below 650 °C. Most of the processes that grew the metal burn the ligands of Ru, Rh or Ir, and none confirms the model's growth from a chloride, or of a silicide or an aluminide. The model also missed our pass mark on published processes for Co, Cu, Ni, Pt, W and four nitrides, with no silicide or aluminide among them. They were listed beforehand, but the model was then changed after runs on closely related cycles, and a few weren't calculated. In rev-vdW-DF2 it grew the metal in 13 of 15 that did (7 if every adsorbate crowds every other, and 4 in RPBE), though two of those were only a Cu precursor's own decomposition. The count stayed at 13 until more of nitrogen's steps were added, which made it 14, but that came after these results had been seen, so the gain is no test. It grew the metal in just 2 of 12 more that had been set aside as poorer tests. It grew a conducting nitride in 2 of 10 that did, and only from 450 °C. Of 28 that gave an oxide, another nitride or nothing, it wrongly grew the conductor in 11 (4 with that crowding), and nothing in 14. With O₂ or O₃ as the only co-reactant, all 12 processes of Co, Cu, Ni and W really gave oxides, but it gave the metal in 7. It was off by a mean 122 K (23% of the absolute temperature; +89 K with its sign) in 11 lowest reported temperatures of growth, most of all on the nitrides, against 79 K for guessing their median. In 11 temperatures of decomposition, many only bounds and none on Cu or Ni, it was off by 264 K (51%; +264 K), or 135 K (26%; +84 K) with graphite, against 66 K. Those figures count as 650 °C the 2 that didn't grow below that, and the 7 that didn't decompose (1 with graphite)."], "members": [{"member": "Ni(CH2CHCH2)2", "note": "With shared crowding, 75 K. The precursor's own deposition leaves 0 K of rev-vdW-DF2's window if its carbon can also become graphite with no barrier. At 200 °C rev-vdW-DF2 favours solid C after Ni(CH2CHCH2)2, by 1.19 eV an atom; and C after NH3, by 1.11 eV an atom. The model keeps such atoms on top, for another dose to remove, so a real film may be less pure, or that solid. The precursor's carbon has no sink in the model's main runs, so any that stays shuts the face, and limits the growth by assumption. A lack of deposition by the precursor alone, or a window's upper end, is therefore no sign that it's stable. In the other limit, if its carbon can also become graphite with no barrier, which may be too easy, the precursor alone first goes on depositing at 150 °C in rev-vdW-DF2. Only bare C atoms and chains become graphite, so any other fragments can jam the face, and delay that by over 100 K. Near or below the simulated amounts of N*, DFT's layers rebuild the face or react, so their saturation is unsure, and a real face may go on reacting.", "rev-vdW-DF2": 100.0, "r²SCAN+rVV10": 150.0, "optB88-vdW": 75.0, "RPBE": 0.0}, {"member": "Ni(CH2CHCH2)Cp", "note": "The precursor's own deposition leaves 25 K of rev-vdW-DF2's window if its carbon can also become graphite with no barrier. The model keeps such atoms on top, for another dose to remove, so a real film may be less pure, or that solid. The precursor's carbon has no sink in the model's main runs, so any that stays shuts the face, and limits the growth by assumption. A lack of deposition by the precursor alone, or a window's upper end, is therefore no sign that it's stable. Only bare C atoms and chains become graphite, so any other fragments can jam the face, and delay that by over 100 K.", "rev-vdW-DF2": 150.0, "r²SCAN+rVV10": 175.0, "optB88-vdW": 150.0, "RPBE": 0.0}, {"member": "Ni(CO)4", "note": "With no Hubbard U, rev-vdW-DF2 forms NiO from its elements with a static energy of -1.50 eV, 40% less in size than r²SCAN+rVV10's -2.51, so it may miss an oxide. The precursor's carbon has no sink in the model's main runs, so any that stays shuts the face, and limits the growth by assumption. A lack of deposition by the precursor alone, or a window's upper end, is therefore no sign that it's stable. In the other limit, if its carbon can also become graphite with no barrier, which may be too easy, the precursor alone first goes on depositing at 75 °C in rev-vdW-DF2. Only bare C atoms and chains become graphite, so any other fragments can jam the face, and delay that by over 100 K.", "rev-vdW-DF2": 0.0, "r²SCAN+rVV10": 0.0, "optB88-vdW": 0.0, "RPBE": 0.0}, {"member": "Ni(EtCp)2", "note": "With shared crowding, 0 K. The precursor's own deposition leaves 0 K of rev-vdW-DF2's window if its carbon can also become graphite with no barrier. The model keeps such atoms on top, for another dose to remove, so a real film may be less pure, or that solid. The precursor's carbon has no sink in the model's main runs, so any that stays shuts the face, and limits the growth by assumption. A lack of deposition by the precursor alone, or a window's upper end, is therefore no sign that it's stable. In the other limit, if its carbon can also become graphite with no barrier, which may be too easy, the precursor alone first goes on depositing at 350 °C in rev-vdW-DF2. Only bare C atoms and chains become graphite, so any other fragments can jam the face, and delay that by over 100 K.", "rev-vdW-DF2": 75.0, "r²SCAN+rVV10": 75.0, "optB88-vdW": 50.0, "RPBE": 0.0}, {"member": "Ni(Me-amd)2", "note": "With shared crowding, 125 K. The precursor's own deposition leaves 25 K of rev-vdW-DF2's window if its carbon can also become graphite with no barrier. The model keeps such atoms on top, for another dose to remove, so a real film may be less pure, or that solid. The precursor's carbon has no sink in the model's main runs, so any that stays shuts the face, and limits the growth by assumption. A lack of deposition by the precursor alone, or a window's upper end, is therefore no sign that it's stable. Only bare C atoms and chains become graphite, so any other fragments can jam the face, and delay that by over 100 K.", "rev-vdW-DF2": 150.0, "r²SCAN+rVV10": 125.0, "optB88-vdW": 150.0, "RPBE": 0.0}, {"member": "Ni(acac)2", "note": "With shared crowding, 225 K. The precursor's own deposition leaves 0 K of rev-vdW-DF2's window if its carbon can also become graphite with no barrier. The model keeps such atoms on top, for another dose to remove, so a real film may be less pure, or that solid. With no Hubbard U, rev-vdW-DF2 forms NiO from its elements with a static energy of -1.50 eV, 40% less in size than r²SCAN+rVV10's -2.51, so it may miss an oxide. The precursor's carbon has no sink in the model's main runs, so any that stays shuts the face, and limits the growth by assumption. A lack of deposition by the precursor alone, or a window's upper end, is therefore no sign that it's stable. In the other limit, if its carbon can also become graphite with no barrier, which may be too easy, the precursor alone first goes on depositing at 225 °C in rev-vdW-DF2. Only bare C atoms and chains become graphite, so any other fragments can jam the face, and delay that by over 100 K.", "rev-vdW-DF2": 200.0, "r²SCAN+rVV10": 225.0, "optB88-vdW": 225.0, "RPBE": 0.0}, {"member": "Ni(dmap)2", "note": "With shared crowding, 50 K. The model keeps such atoms on top, for another dose to remove, so a real film may be less pure, or that solid. With no Hubbard U, rev-vdW-DF2 forms NiO from its elements with a static energy of -1.50 eV, 40% less in size than r²SCAN+rVV10's -2.51, so it may miss an oxide. The precursor's carbon has no sink in the model's main runs, so any that stays shuts the face, and limits the growth by assumption. A lack of deposition by the precursor alone, or a window's upper end, is therefore no sign that it's stable. In the other limit, if its carbon can also become graphite with no barrier, which may be too easy, the precursor alone first goes on depositing at 150 °C in rev-vdW-DF2. Only bare C atoms and chains become graphite, so any other fragments can jam the face, and delay that by over 100 K.", "rev-vdW-DF2": 125.0, "r²SCAN+rVV10": 225.0, "optB88-vdW": 125.0, "RPBE": 0.0}, {"member": "Ni(iPr-dad)2", "note": "With shared crowding, 150 K. The precursor's own deposition leaves 0 K of rev-vdW-DF2's window if its carbon can also become graphite with no barrier. The model keeps such atoms on top, for another dose to remove, so a real film may be less pure, or that solid. The precursor's carbon has no sink in the model's main runs, so any that stays shuts the face, and limits the growth by assumption. A lack of deposition by the precursor alone, or a window's upper end, is therefore no sign that it's stable. In the other limit, if its carbon can also become graphite with no barrier, which may be too easy, the precursor alone first goes on depositing at 200 °C in rev-vdW-DF2. Only bare C atoms and chains become graphite, so any other fragments can jam the face, and delay that by over 100 K.", "rev-vdW-DF2": 175.0, "r²SCAN+rVV10": 150.0, "optB88-vdW": 175.0, "RPBE": 0.0}, {"member": "Ni(tmeda)Cl2", "note": "The model keeps such atoms on top, for another dose to remove, so a real film may be less pure, or that solid. The precursor's carbon has no sink in the model's main runs, so any that stays shuts the face, and limits the growth by assumption. A lack of deposition by the precursor alone, or a window's upper end, is therefore no sign that it's stable. In the other limit, if its carbon can also become graphite with no barrier, which may be too easy, the precursor alone first goes on depositing at 500 °C in rev-vdW-DF2. Only bare C atoms and chains become graphite, so any other fragments can jam the face, and delay that by over 100 K. Each functional takes free Ni(tmeda)Cl2 at its own lowest spin, with 0 unpaired electrons in rev-vdW-DF2, but 2 in r²SCAN+rVV10 and 2 in RPBE. On the face they all began from rev-vdW-DF2's spin, so one that favours another may bind it too weakly, by up to several tenths of an eV.", "r²SCAN+rVV10": 150.0, "optB88-vdW": 275.0}, {"member": "NiCl2", "note": "The model keeps such atoms on top, for another dose to remove, so a real film may be less pure, or that solid. Its outcome depends on steps whose tops weren't found. For this halide the functionals may err downhill. rev-vdW-DF2's enthalpy of NiCl2(g) → Ni(s) + Cl2(g) at 25 °C is 0.29 eV, 63% under CCSD(T)'s 0.78 (which uses the metal's measured sublimation), and optB88-vdW's is near it. So their growth, above all by the precursor alone, may be false or begin too cold. In rev-vdW-DF2 NiCl2's dose is over 10,000 times its vapour pressure at 50 to 275 °C, so it would probably just condense there. The model doesn't let it, so any growth there may be false.", "r²SCAN+rVV10": 225.0, "RPBE": 375.0}, {"member": "NiCp(NO)", "note": "The precursor's own deposition leaves 25 K of rev-vdW-DF2's window if its carbon can also become graphite with no barrier. The model keeps such atoms on top, for another dose to remove, so a real film may be less pure, or that solid. With no Hubbard U, rev-vdW-DF2 forms NiO from its elements with a static energy of -1.50 eV, 40% less in size than r²SCAN+rVV10's -2.51, so it may miss an oxide. The precursor's carbon has no sink in the model's main runs, so any that stays shuts the face, and limits the growth by assumption. A lack of deposition by the precursor alone, or a window's upper end, is therefore no sign that it's stable. Only bare C atoms and chains become graphite, so any other fragments can jam the face, and delay that by over 100 K.", "rev-vdW-DF2": 150.0, "r²SCAN+rVV10": 225.0, "optB88-vdW": 150.0, "RPBE": 225.0}, {"member": "NiCp2", "note": "With shared crowding, 175 K. The precursor's own deposition leaves 0 K of rev-vdW-DF2's window if its carbon can also become graphite with no barrier. The model keeps such atoms on top, for another dose to remove, so a real film may be less pure, or that solid. The precursor's carbon has no sink in the model's main runs, so any that stays shuts the face, and limits the growth by assumption. A lack of deposition by the precursor alone, or a window's upper end, is therefore no sign that it's stable. In the other limit, if its carbon can also become graphite with no barrier, which may be too easy, the precursor alone first goes on depositing at 275 °C in rev-vdW-DF2. Only bare C atoms and chains become graphite, so any other fragments can jam the face, and delay that by over 100 K. ", "rev-vdW-DF2": 150.0, "optB88-vdW": 150.0, "RPBE": 0.0}]}]}